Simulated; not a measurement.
{"series": "Competing phases: a (100) superlattice of anatase TiO₂ and GeO₂, stress-free", "what_changes": "the number of planes of each", "about": "These values are gathered from the members' own records, and the series may have further members that aren't given here. A pair of members is compared in the methods that have both. The methods disagree on it if two put it in opposite orders, each by more than any stated margin, and it's otherwise too close to tell if one is within that margin. Signs are counted likewise. A percentage is null where the mean size is within the margin. Agreement between methods doesn't show that they're right.", "quantities": [{"quantity": "its energy over the compounds into which it could split, in meV per formula unit", "methods_and_checks": ["DFT in VASP at 0 K, in small ordered cells, from structures that the learned potential PET-MAD proposed. Each functional has its own relaxations, but for HSE06, which is on the r²SCAN+rVV10 structures. For such cells it has no check against measurements."], "members": [{"member": "3 and 1", "r²SCAN+rVV10": 96.8, "PBEsol": 69.8, "LDA": 84.3, "HSE06": 74.3}, {"member": "2 and 1", "r²SCAN+rVV10": 130.0, "PBEsol": 93.6, "LDA": 114.2, "HSE06": 101.0}, {"member": "1 and 1", "r²SCAN+rVV10": 183.1, "PBEsol": 134.7, "LDA": 161.6, "HSE06": 137.5}, {"member": "2 and 2", "r²SCAN+rVV10": 186.5, "PBEsol": 134.4, "LDA": 162.7, "HSE06": 143.7}], "agreement": {"margin": 1.5, "all methods": {"on_each_member's_sign": {"agree": 4, "disagree": 0}, "on_each_pair's_order": {"agree": 5, "disagree": 0, "too_close_to_tell": 1}}, "PBEsol against r²SCAN+rVV10": {"on_each_member's_sign": {"agree": 4, "disagree": 0}, "on_each_pair's_order": {"agree": 5, "disagree": 0, "too_close_to_tell": 1}, "mean_difference": -41.0, "mean_absolute_difference_as_percent_of_the_mean_size": 27.5, "mean_absolute_difference_in_changes_between_members_as_percent_of_their_mean_size": 27.1}, "LDA against r²SCAN+rVV10": {"on_each_member's_sign": {"agree": 4, "disagree": 0}, "on_each_pair's_order": {"agree": 5, "disagree": 0, "too_close_to_tell": 1}, "mean_difference": -18.4, "mean_absolute_difference_as_percent_of_the_mean_size": 12.3, "mean_absolute_difference_in_changes_between_members_as_percent_of_their_mean_size": 12.3}, "HSE06 against r²SCAN+rVV10": {"on_each_member's_sign": {"agree": 4, "disagree": 0}, "on_each_pair's_order": {"agree": 6, "disagree": 0}, "mean_difference": -35.0, "mean_absolute_difference_as_percent_of_the_mean_size": 23.5, "mean_absolute_difference_in_changes_between_members_as_percent_of_their_mean_size": 25.8}}}]}